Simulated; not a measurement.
{"material": "Pbam Y₄C₅(110) on I4/mmm CaO₂(001)", "family": "metals on semiconductors and insulators", "design": {"substrate": "CaO2", "film": "Y4C5", "fit": 1}, "method": "One abrupt interface between two stoichiometric slabs in vacuum, at 0 K, with the film strained to the substrate. Indices are on the axes of each space group's standard setting. Each crystal was relaxed beforehand in r²SCAN+rVV10 in VASP. The learned potential PET-MAD ranked its faces and endings, and with D3 chose the arrangement, and but for magnetic metals and some other magnets set the film's thinning and inner displacements and each slab's far face, which DFT holds as they are. r²SCAN+rVV10 in our DFT code (PAW, 480 eV, dipole correction) relaxed up to 6 Å on each side of the interface, and the same atoms of each slab alone, for up to three pairs of endings. The values are those of the pair with the highest work of separation less the cost of its two cuts, which is the potential's less what the bare slabs gain in DFT. Band edges are those of the unstrained bulk crystals in HSE06, plus any spin–orbit shift from r²SCAN in VASP, lined up by the atoms' potentials in each slab's middle, and followed to the interface along any field there.", "check_against_measurements": {"summary": "The barriers were compared with published measurements on 249 pairs, whatever face was measured and with a pair's two barriers related by its measured gap, and were 0.45 eV off for electrons and 0.53 for holes (root mean square), with the largest misses on wide gaps. Their differences between two substrates under one metal beat predicting none, though for electrons only narrowly without the gaps of over 5 eV, but those between two metals on one substrate didn't: they were 0.44 eV off against 0.38, though 70% of those measured at 0.2 eV or more had the right sign. The works were compared with those of 62 pairs, mostly from liquid drops on ceramics or glass and then raised by 28% (the median by which the solid metals' calculated surface energies exceed their liquids' measured surface tensions), and were 0.76 J/m² too high on average, most of all on nitrides, SiC and diamond, and their differences were worse than predicting none (1.04 against 0.54 J/m²). The dipole is unchecked. Where two metals' barriers were calculated to differ by 0.65 eV or more, the measured difference was typically a third of that, so a ranking of metals is the calculation's, and may not hold in real contacts. The 25 electron barriers that were calculated at 0.6 eV or less, with 1.5 eV or more for holes, were 0.5 eV too low on average. About a fifth of the library was added after this comparison: most of its magnets, ordered alloys and semimetals, every crystal of over 24 atoms, and those with Pr, Nd or a noble gas. Eleven electron barriers with those metals, seven of them Cr's, were then 0.77 eV off, or 0.43 without Cr on BN, which was 2.2 eV too low. Three more were stopped unfinished.", "properties": {"electron barrier": {"bar": "missed, with an error in a change of substrate of 0.63 eV, against a bar of 0.40 and 1.31 for predicting no change", "least_change_taken_as_resolved": "0.65 eV"}, "hole barrier": {"bar": "missed, with an error in a change of substrate of 0.80 eV, against a bar of 0.40 and 1.71 for predicting no change", "least_change_taken_as_resolved": "0.8 eV"}}, "failed": {"a barrier's change between two metals on one substrate": "an error of 0.44 eV, against a bar of 0.40 and 0.38 for predicting no change", "work of separation": "an error in a change of 1.04 J/m², against a bar of 0.45 and 0.54 for predicting no change"}}, "known_limit": "Against measurements of liquid metals on crystals with a gap, this method's works of separation did worse than predicting no change. They are those of ideal, clean faces, and can be many times the measured ones, above all on diamond, SiC and nitrides. Our DFT code often warns that a k-mesh, which is shifted off Γ, lacks the crystal's symmetry. For 107 bulk crystals with that warning, the HSE06 gaps were within 0.1 eV of VASP's. Its effect on the slabs is untested.", "warnings": ["Nothing tests how far the two crystals would react in time, or whether this interface could be grown. Other faces, endings or oxygen contents can give very different values."], "caution": "Some of these results are doubtful; see the notes after them.", "substrate": {"formula": "CaO2", "space_group": "I4/mmm", "lattice_lengths_A": [3.273, 3.273, 6.634], "face": "(001)", "cells_in_the_ending": 1, "outer_planes_before_relaxing": "O, Ca at 0.8 Å, O at 1.5 Å", "on_the_relaxed_bare_face": "each element's outermost atom lies at a depth of 0.0 Å for O and 0.8 Å for Ca", "hse06_gap_eV": 5.11, "r2scan_rvv10_gap_without_spin_orbit_coupling_eV": 3.51, "spin_orbit_coupling_included": false, "bare_ionisation_energy_eV": 6.45, "bare_electron_affinity_eV": 1.34}, "film": {"formula": "Y4C5", "space_group": "Pbam", "lattice_lengths_A": [6.567, 11.939, 3.661], "face": "(110)", "cells_in_the_ending": 1, "outer_planes_before_relaxing": "C, C at 0.4 Å, Y₂ at 0.8 Å, YC at 1.3 Å", "on_the_relaxed_bare_face": "each element's outermost atom lies at a depth of 0.0 Å for C and 0.7 Å for Y", "note": "The lattice lengths are the unstrained crystal's, and the bare levels the strained film's.", "bare_work_function_eV": 3.67}, "fit": "2 cells of Y₄C₅(110) on 9 of CaO₂(001), with [001] along [120], in 96.4 Å² and 234 atoms; the film is strained by +1.5% and −4.8% in the plane and +1.8% along its normal", "values": {"electron_barrier_eV": 3.06, "hole_barrier_eV": 2.05, "work_of_separation_J_per_m2": 3.93, "shortest_distance_across_A": 2.09, "interface_dipole_eV": -0.72}, "standard_errors": {}, "definitions": {"electron_barrier_eV": "The substrate's conduction edge less the Fermi level.", "hole_barrier_eV": "The Fermi level less the substrate's valence edge.", "work_of_separation_J_per_m2": "The energy to part the interface into two relaxed slabs, with the film still strained.", "shortest_distance_across_A": "The shortest distance between an atom of the substrate and one of the film.", "interface_dipole_eV": "How far joining raises the film's levels against the substrate's, from where a common vacuum level puts them."}, "search": ["the learned potential PET-MAD, with D3's dispersion, relaxed 32 placings, and has a work of separation of 4.01 J/m² for this one", "CaO₂ ends, before relaxing and in one cell of its face, in O, Ca at 0.8 Å, O at 1.5 Å", "Y₄C₅ ends, before relaxing and in one cell of its face, in C, C at 0.4 Å, Y₂ at 0.8 Å, YC at 1.3 Å"], "other_endings": [], "bonding": "shortest distance across 2.09 Å (Y–O, the film's atom first); contacts within 1.17 times their covalent radii and 0.7 Å of both atoms' shortest: Y–O 13.5 per nm² at 2.09–2.57 Å, C–Ca 2.1 per nm² at 2.81–2.82 Å", "structure": {"cell_A": [[3.273, 6.546, 0.0], [-13.092, 3.273, 0.0], [0.0, 0.0, 44.8]], "symbols": "O Ca O O Ca O O Ca O O Ca O O Ca O O Ca O O Ca O O Ca O O Ca O O Ca O O Ca O O Ca O O Ca O O Ca O O Ca O O Ca O O Ca O O Ca O O Ca O O Ca O O Ca O O Ca O O Ca O O Ca O O Ca O O Ca O O Ca O O Ca O O Ca O O Ca O O Ca O O Ca O O Ca O O Ca O O Ca O O Ca O O Ca O O Ca O O Ca O O Ca O O Ca O O Ca O O Ca O O Ca O O Ca O O Ca O O Ca O O Ca O O Ca O O Ca O O Ca O O Ca O O Ca O O Ca O C C Y Y C Y C Y C C Y C Y C Y Y C C C C Y Y C Y C Y C C Y C Y C Y Y C C C C Y Y C Y C Y C C Y C Y C Y Y C C C C Y Y C Y C Y C C Y C Y C Y Y C C", "substrate_atoms": 162, "positions_from_the_learned_potential_A": [[-9.82, 3.26, 7.11], [-8.19, 4.9, 7.93], [-9.82, 3.27, 8.62], [-8.2, 4.91, 10.47], [-9.83, 3.27, 11.23], [-8.18, 4.91, 11.97], [-9.82, 3.27, 13.78], [-8.18, 4.91, 14.53], [-9.82, 3.27, 15.28], [-8.18, 4.91, 17.1], [-9.82, 3.27, 17.85], [-8.18, 4.91, 18.6], [-9.82, 3.27, 20.41], [-8.19, 4.9, 20.9], [-9.71, 3.34, 21.91], [-8.14, 4.95, 24.75], [-9.81, 3.25, 24.59], [-8.0, 4.1, 25.98], [-9.82, 6.54, 7.11], [-8.19, 8.18, 7.93], [-9.82, 6.54, 8.62], [-8.2, 8.19, 10.47], [-9.83, 6.55, 11.23], [-8.18, 8.18, 11.97], [-9.82, 6.55, 13.78], [-8.18, 8.18, 14.53], [-9.82, 6.55, 15.28], [-8.18, 8.18, 17.1], [-9.82, 6.55, 17.85], [-8.18, 8.18, 18.6], [-9.82, 6.55, 20.41], [-8.18, 8.2, 21.1], [-9.72, 6.48, 21.9], [-8.24, 8.04, 23.55], [-9.88, 6.58, 24.39], [-8.15, 8.19, 25.03], [-6.55, 3.26, 7.11], [-4.91, 4.9, 7.93], [-6.55, 3.27, 8.62], [-4.92, 4.91, 10.47], [-6.56, 3.27, 11.23], [-4.91, 4.91, 11.97], [-6.55, 3.27, 13.78], [-4.91, 4.91, 14.53], [-6.55, 3.27, 15.28], [-4.91, 4.91, 17.1], [-6.55, 3.27, 17.85], [-4.91, 4.91, 18.6], [-6.55, 3.27, 20.41], [-4.89, 4.92, 21.38], [-6.49, 3.24, 21.92], [-4.94, 4.95, 23.87], [-6.53, 3.35, 24.32], [-5.29, 4.09, 26.93], [-6.55, 6.54, 7.11], [-4.91, 8.18, 7.93], [-6.55, 6.54, 8.62], [-4.92, 8.19, 10.47], [-6.56, 6.55, 11.23], [-4.91, 8.18, 11.97], [-6.55, 6.55, 13.78], [-4.91, 8.18, 14.53], [-6.55, 6.55, 15.28], [-4.91, 8.18, 17.1], [-6.55, 6.55, 17.85], [-4.91, 8.18, 18.6], [-6.55, 6.55, 20.41], [-4.91, 8.21, 21.39], [-6.58, 6.47, 21.89], [-4.94, 8.25, 23.94], [-6.51, 6.64, 24.13], [-3.73, 7.4, 26.84], [-3.28, 3.26, 7.11], [-1.64, 4.9, 7.93], [-3.27, 3.27, 8.62], [-1.65, 4.91, 10.47], [-3.28, 3.27, 11.23], [-1.64, 4.91, 11.97], [-3.27, 3.27, 13.78], [-1.64, 4.91, 14.53], [-3.27, 3.27, 15.28], [-1.64, 4.91, 17.1], [-3.27, 3.27, 17.85], [-1.64, 4.91, 18.6], [-3.27, 3.27, 20.41], [-1.62, 4.91, 20.91], [-3.24, 3.33, 21.9], [-1.63, 5.01, 24.39], [-3.24, 3.3, 24.17], [-2.41, 4.96, 25.63], [-3.28, 6.54, 7.11], [-4.91, 1.63, 7.93], [-3.27, 6.54, 8.62], [-4.92, 1.64, 10.47], [-3.28, 6.55, 11.23], [-4.91, 1.64, 11.97], [-3.27, 6.55, 13.78], [-4.91, 1.64, 14.53], [-3.27, 6.55, 15.28], [-4.91, 1.64, 17.1], [-3.27, 6.55, 17.85], [-4.91, 1.64, 18.6], [-3.27, 6.55, 20.41], [-4.89, 1.64, 20.95], [-3.17, 6.57, 21.91], [-4.91, 1.64, 24.09], [-3.4, 6.61, 24.23], [-4.36, 1.64, 25.47], [-9.82, 9.81, 7.11], [-11.46, 4.9, 7.93], [-9.82, 9.81, 8.62], [-11.47, 4.91, 10.47], [3.26, 6.55, 11.23], [-11.46, 4.91, 11.97], [0.0, 0.0, 13.78], [-11.46, 4.91, 14.53], [0.0, 0.0, 15.28], [-11.46, 4.91, 17.1], [0.0, 0.0, 17.85], [-11.46, 4.91, 18.6], [0.0, 0.0, 20.41], [-11.44, 4.91, 21.11], [-13.04, 3.29, 21.89], [-11.28, 4.77, 23.62], [-9.81, 9.77, 24.22], [-11.54, 4.95, 25.08], [-0.0, 3.26, 7.11], [1.63, 4.9, 7.93], [-0.0, 3.27, 8.62], [1.62, 4.91, 10.47], [-0.01, 3.27, 11.23], [1.64, 4.91, 11.97], [-0.0, 3.27, 13.78], [1.64, 4.91, 14.53], [-0.0, 3.27, 15.28], [1.64, 4.91, 17.1], [-0.0, 3.27, 17.85], [1.64, 4.91, 18.6], [-0.0, 3.27, 20.41], [1.66, 4.91, 21.41], [-0.05, 3.37, 21.9], [1.66, 4.84, 23.86], [0.04, 3.22, 24.23], [1.73, 6.48, 26.28], [-0.0, 6.54, 7.11], [-1.64, 1.63, 7.93], [-0.0, 6.54, 8.62], [-1.65, 1.64, 10.47], [-0.01, 6.55, 11.23], [-1.64, 1.64, 11.97], [-0.0, 6.55, 13.78], [-1.64, 1.64, 14.53], [-0.0, 6.55, 15.28], [-1.64, 1.64, 17.1], [-0.0, 6.55, 17.85], [-1.64, 1.64, 18.6], [-0.0, 6.55, 20.41], [-1.62, 1.64, 21.4], [-0.09, 6.56, 21.92], [-1.59, 1.7, 23.81], [0.26, 6.59, 24.35], [-0.14, 3.34, 26.53], [-0.42, 1.26, 37.6], [-12.39, 3.95, 37.69], [-4.07, 5.49, 37.05], [-10.34, 2.79, 36.99], [-5.04, 8.18, 36.61], [-2.31, 2.41, 36.53], [-5.73, 4.31, 35.88], [1.15, 2.52, 35.96], [-2.54, 4.62, 35.42], [-9.9, 4.61, 35.43], [-7.83, 3.47, 34.79], [-0.9, 1.64, 34.82], [-4.35, 3.52, 34.15], [-0.06, 1.15, 33.91], [-11.01, 3.12, 33.69], [-1.04, 3.79, 33.56], [-5.72, 8.56, 33.16], [-4.6, 7.97, 32.73], [-3.03, 2.78, 32.09], [-1.89, 2.2, 31.72], [-8.19, 3.66, 31.3], [0.14, 1.1, 31.17], [-10.79, 3.02, 31.05], [-4.91, 3.98, 30.68], [-10.02, 2.58, 30.09], [-1.31, 3.97, 30.03], [-5.13, 6.13, 29.54], [0.74, 2.85, 29.67], [-10.45, 5.03, 28.87], [-3.44, 3.13, 29.01], [-5.22, 8.23, 28.25], [-2.61, 2.48, 28.31], [-0.57, 1.47, 27.39], [-3.55, 5.28, 27.42], [-11.5, 3.5, 27.32], [-10.42, 2.86, 27.35], [1.22, 4.54, 37.6], [-10.76, 7.22, 37.69], [-5.71, 2.21, 37.05], [-8.7, 6.06, 36.99], [-6.68, 4.9, 36.61], [-0.67, 5.69, 36.53], [-4.09, 7.58, 35.88], [2.79, 5.79, 35.96], [-4.17, 1.35, 35.42], [-8.26, 7.88, 35.43], [-6.2, 6.74, 34.79], [0.74, 4.91, 34.82], [-2.72, 6.79, 34.15], [1.57, 4.42, 33.91], [-9.38, 6.39, 33.69], [0.59, 7.07, 33.56], [-7.35, 5.29, 33.16], [-6.24, 4.7, 32.73], [-1.4, 6.03, 32.09], [-0.27, 5.45, 31.72], [-6.56, 6.93, 31.3], [1.78, 4.37, 31.18], [-9.14, 6.28, 31.03], [-3.28, 7.23, 30.71], [-8.41, 5.82, 30.06], [0.31, 7.25, 30.09], [-6.75, 2.83, 29.53], [2.33, 6.13, 29.66], [-8.82, 8.29, 28.94], [-1.85, 6.39, 29.03], [-6.93, 4.92, 28.11], [-0.92, 5.88, 28.33], [1.08, 4.78, 27.42], [-5.2, 1.99, 27.47], [-9.91, 6.82, 27.2], [-8.75, 6.37, 27.35]], "relaxed_positions_A": [[-9.82, 3.26, 7.11], [-8.19, 4.9, 7.93], [-9.82, 3.27, 8.62], [-8.2, 4.91, 10.47], [-9.83, 3.27, 11.23], [-8.18, 4.91, 11.97], [-9.82, 3.27, 13.78], [-8.18, 4.91, 14.53], [-9.82, 3.27, 15.28], [-8.18, 4.91, 17.1], [-9.82, 3.27, 17.85], [-8.18, 4.91, 18.6], [-9.82, 3.27, 20.41], [-8.19, 4.9, 20.9], [-9.74, 3.35, 21.9], [-8.14, 4.94, 24.76], [-9.8, 3.25, 24.63], [-8.0, 4.06, 25.97], [-9.82, 6.54, 7.11], [-8.19, 8.18, 7.93], [-9.82, 6.54, 8.62], [-8.2, 8.19, 10.47], [-9.83, 6.55, 11.23], [-8.18, 8.18, 11.97], [-9.82, 6.55, 13.78], [-8.18, 8.18, 14.53], [-9.82, 6.55, 15.28], [-8.18, 8.18, 17.1], [-9.82, 6.55, 17.85], [-8.18, 8.18, 18.6], [-9.82, 6.55, 20.41], [-8.18, 8.2, 21.12], [-9.73, 6.48, 21.9], [-8.27, 8.0, 23.55], [-9.89, 6.57, 24.4], [-8.17, 8.19, 25.02], [-6.55, 3.26, 7.11], [-4.91, 4.9, 7.93], [-6.55, 3.27, 8.62], [-4.92, 4.91, 10.47], [-6.56, 3.27, 11.23], [-4.91, 4.91, 11.97], [-6.55, 3.27, 13.78], [-4.91, 4.91, 14.53], [-6.55, 3.27, 15.28], [-4.91, 4.91, 17.1], [-6.55, 3.27, 17.85], [-4.91, 4.91, 18.6], [-6.55, 3.27, 20.41], [-4.9, 4.93, 21.41], [-6.49, 3.26, 21.91], [-4.95, 4.97, 23.84], [-6.51, 3.34, 24.35], [-5.31, 4.09, 26.89], [-6.55, 6.54, 7.11], [-4.91, 8.18, 7.93], [-6.55, 6.54, 8.62], [-4.92, 8.19, 10.47], [-6.56, 6.55, 11.23], [-4.91, 8.18, 11.97], [-6.55, 6.55, 13.78], [-4.91, 8.18, 14.53], [-6.55, 6.55, 15.28], [-4.91, 8.18, 17.1], [-6.55, 6.55, 17.85], [-4.91, 8.18, 18.6], [-6.55, 6.55, 20.41], [-4.91, 8.22, 21.46], [-6.61, 6.47, 21.89], [-4.95, 8.25, 23.89], [-6.52, 6.63, 24.13], [-3.78, 7.39, 26.81], [-3.28, 3.26, 7.11], [-1.64, 4.9, 7.93], [-3.27, 3.27, 8.62], [-1.65, 4.91, 10.47], [-3.28, 3.27, 11.23], [-1.64, 4.91, 11.97], [-3.27, 3.27, 13.78], [-1.64, 4.91, 14.53], [-3.27, 3.27, 15.28], [-1.64, 4.91, 17.1], [-3.27, 3.27, 17.85], [-1.64, 4.91, 18.6], [-3.27, 3.27, 20.41], [-1.62, 4.92, 20.9], [-3.24, 3.33, 21.89], [-1.64, 5.01, 24.39], [-3.26, 3.31, 24.16], [-2.44, 4.94, 25.62], [-3.28, 6.54, 7.11], [-4.91, 1.63, 7.93], [-3.27, 6.54, 8.62], [-4.92, 1.64, 10.47], [-3.28, 6.55, 11.23], [-4.91, 1.64, 11.97], [-3.27, 6.55, 13.78], [-4.91, 1.64, 14.53], [-3.27, 6.55, 15.28], [-4.91, 1.64, 17.1], [-3.27, 6.55, 17.85], [-4.91, 1.64, 18.6], [-3.27, 6.55, 20.41], [-4.9, 1.65, 20.95], [-3.17, 6.57, 21.9], [-4.91, 1.63, 23.99], [-3.39, 6.62, 24.26], [-4.47, 1.66, 25.41], [-9.82, 9.81, 7.11], [-11.46, 4.9, 7.93], [-9.82, 9.81, 8.62], [-11.47, 4.91, 10.47], [3.26, 6.55, 11.23], [-11.46, 4.91, 11.97], [0.0, 0.0, 13.78], [-11.46, 4.91, 14.53], [0.0, 0.0, 15.28], [-11.46, 4.91, 17.1], [0.0, 0.0, 17.85], [-11.46, 4.91, 18.6], [0.0, 0.0, 20.41], [-11.44, 4.92, 21.13], [-13.05, 3.3, 21.89], [-11.27, 4.76, 23.61], [-9.82, 9.76, 24.22], [-11.55, 4.94, 25.06], [-0.0, 3.26, 7.11], [1.63, 4.9, 7.93], [-0.0, 3.27, 8.62], [1.62, 4.91, 10.47], [-0.01, 3.27, 11.23], [1.64, 4.91, 11.97], [0.0, 3.27, 13.78], [1.64, 4.91, 14.53], [0.0, 3.27, 15.28], [1.64, 4.91, 17.1], [0.0, 3.27, 17.85], [1.64, 4.91, 18.6], [0.0, 3.27, 20.41], [1.66, 4.9, 21.44], [-0.07, 3.37, 21.89], [1.65, 4.84, 23.84], [0.03, 3.22, 24.2], [1.72, 6.49, 26.25], [-0.0, 6.54, 7.11], [-1.64, 1.63, 7.93], [-0.0, 6.54, 8.62], [-1.65, 1.64, 10.47], [-0.01, 6.55, 11.23], [-1.64, 1.64, 11.97], [0.0, 6.55, 13.78], [-1.64, 1.64, 14.53], [0.0, 6.55, 15.28], [-1.64, 1.64, 17.1], [0.0, 6.55, 17.85], [-1.64, 1.64, 18.6], [0.0, 6.55, 20.41], [-1.64, 1.64, 21.41], [-0.11, 6.56, 21.91], [-1.6, 1.69, 23.79], [0.24, 6.6, 24.36], [-0.1, 3.34, 26.47], [-0.39, 1.24, 37.63], [-12.37, 3.92, 37.72], [-4.04, 5.46, 37.07], [-10.31, 2.77, 37.01], [-5.01, 8.15, 36.63], [-2.28, 2.39, 36.56], [-5.7, 4.28, 35.9], [1.18, 2.49, 35.99], [-2.51, 4.59, 35.44], [-9.87, 4.58, 35.46], [-7.81, 3.44, 34.81], [-0.87, 1.61, 34.84], [-4.33, 3.5, 34.17], [-0.04, 1.12, 33.94], [-10.99, 3.09, 33.71], [-1.02, 3.77, 33.58], [-5.69, 8.54, 33.18], [-4.57, 7.95, 32.76], [-2.97, 2.75, 32.19], [-1.88, 2.18, 31.7], [-8.16, 3.64, 31.3], [0.17, 1.08, 31.19], [-10.78, 3.01, 31.05], [-4.87, 3.96, 30.71], [-9.98, 2.55, 30.11], [-1.27, 3.93, 30.06], [-5.03, 6.07, 29.53], [0.75, 2.83, 29.67], [-10.44, 5.01, 28.92], [-3.43, 3.09, 29.0], [-5.2, 8.22, 28.31], [-2.6, 2.47, 28.27], [-0.53, 1.48, 27.35], [-3.58, 5.28, 27.43], [-11.49, 3.49, 27.31], [-10.42, 2.82, 27.34], [1.25, 4.51, 37.63], [-10.73, 7.2, 37.72], [-5.68, 2.19, 37.07], [-8.67, 6.04, 37.01], [-6.65, 4.88, 36.63], [-0.64, 5.66, 36.56], [-4.07, 7.56, 35.9], [2.82, 5.76, 35.99], [-4.15, 1.32, 35.44], [-8.23, 7.86, 35.46], [-6.17, 6.72, 34.81], [0.76, 4.89, 34.84], [-2.69, 6.77, 34.17], [1.6, 4.39, 33.94], [-9.35, 6.36, 33.71], [0.62, 7.04, 33.58], [-7.33, 5.26, 33.18], [-6.21, 4.68, 32.76], [-1.34, 6.01, 32.18], [-0.24, 5.43, 31.71], [-6.53, 6.91, 31.31], [1.8, 4.35, 31.19], [-9.14, 6.27, 31.02], [-3.23, 7.21, 30.75], [-8.35, 5.81, 30.07], [0.35, 7.21, 30.1], [-6.66, 2.79, 29.52], [2.36, 6.11, 29.66], [-8.79, 8.27, 28.99], [-1.82, 6.38, 29.02], [-6.91, 4.9, 28.15], [-0.92, 5.86, 28.3], [1.1, 4.78, 27.4], [-5.25, 1.99, 27.46], [-9.89, 6.8, 27.21], [-8.73, 6.34, 27.33]], "largest_force_eV_per_A": 0.108}, "notes_on_the_results": {"warnings": ["The joined cell has rearranged, moving an atom of O in CaO₂ by 2.6 Å, and another search could end elsewhere.", "The crystals have begun to react or mix, and the values include that. These atoms have lost at least half of their shortest bonds to their own crystal, and are bonded to the other: 4 O of CaO₂ (from O to Y)."]}, "run_times": ["structure search with the learned potential PET-MAD and D3 (234 atoms): 575 s on 16 vCPUs (AMD EPYC).", "r²SCAN+rVV10 potentials and edges of a bulk crystal in our DFT code (3 atoms): 4 s on 16 vCPUs (AMD EPYC).", "HSE06 band edges of a bulk crystal in our DFT code (3 atoms): 6 s on 16 vCPUs (AMD EPYC).", "r²SCAN+rVV10 relaxation of a slab in our DFT code, 3 runs (72 to 234 atoms): 45 to 1,174 s each on 16 vCPUs (AMD EPYC).", "r²SCAN+rVV10 single point of a slab in our DFT code, 2 runs (162 to 234 atoms): 170 to 475 s each on 60 vCPUs (AMD EPYC).", "r²SCAN+rVV10 single point of a slab in our DFT code (72 atoms): 49 s on 16 vCPUs (AMD EPYC)."]}